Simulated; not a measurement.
{"property": "how strain changes a point defect's energies", "host": "α-quartz", "formula": "SiO2", "defect": "Mg on a site of Si paired with S on a site of O", "symbol": "Mg_Si–S_O", "method": "Plane-wave PAW DFT, in a supercell of 144 sites with one k-point away from Γ, Gaussian smearing of 0.01 eV and no symmetry, at 0 K and without vibrations, dispersion or spin–orbit coupling. Each charge starts from its own lowest site, structure and spin, which a search of many sites, rebonded shapes and random moves had found in r²SCAN and HSE06, without strain and with an older build. HSE06 relaxed the atoms to 0.005 eV/Å without strain, and to 0.01 at each strain of the series. DD-r²SCAN and r²SCAN each moved the atoms again, without strain. Each method has its own lattice and elastic constants, and its cutoff's middle is 510 eV in HSE06, 570 eV in DD-r²SCAN and 570 eV in r²SCAN. DD-r²SCAN is a dielectric-dependent global hybrid on r²SCAN, whose 41.7% of exact exchange is the inverse of r²SCAN's optical permittivity. G₀W₀ gives only the slope of the host's gap, on r²SCAN's orbitals and lattice and among 4×4×2 k-points, and warned that its gap or screening isn't converged. Each relaxed cell was searched for lower electronic states, with an open shell's net spin held. A strained one starts from the unstrained structure and magnetic order, so another form may come lower under strain. Dipoles come from the stress less the perfect supercell's, averaged over the defect's own symmetry. Charged formation energies have Kumagai and Oba's correction, with r²SCAN's static permittivity and its slope in the strain. Their dipoles take the band edge's own slope, in place of the program's estimated offset.", "known_error": "Against measurements, and as a share of their mean size, HSE06 missed the volumes of 12 dopants in Si, Ge, GaAs and diamond by 20% on average, the pressure shifts of 16 levels in Si, Ge, GaAs and InP by 19%, and the traceless dipoles of 6 defects in Si and diamond by 26%, with every clear sign right. Most of those levels' shifts are largely the band's own. No other host was checked, and so no oxide or nitride.", "definitions": "Strain and stress are positive in tension. The conventional cell's a lies along x and its b in the plane of x and y, and tensors are listed as xx, yy, zz, yz, xz and xy. The elastic dipole is minus the formation energy's slope in the strain, with the atoms' chemical potentials fixed. The relaxation volume is that energy's slope in the pressure, where 1 Å³ is 6.24 meV/GPa. It's the crystal's change of volume at a fixed number of sites. An atom's listed neighbours are only its nearest, and may leave out bonds that are over about a tenth longer. A charged defect's values depend on where its electrons go, and have the Fermi level tied to the valence band's top unless they name the conduction band. Where a strain splits either edge, dipoles and slopes take its mean, while the series takes the highest valence state and the lowest conduction one. Under biaxial strain the crystal is a film on the named plane with a free face, and under uniaxial stress a bar along the named direction with free sides, both by linear elasticity. Slopes are for the printed orientation under each equivalent plane or direction. The series takes at each sign the one that lowers the energy most, as if the defect could turn. Each charge is oriented and turned by itself, so the difference of two charges' printed slopes needn't be a level's. The values hold only for the printed form and its copies under the host's symmetry. Any form on an unlike site or along an unlike bond wasn't strained, though it can lie close in energy and have slopes of the other sign.", "notes": ["In this host relaxation volumes, and the slopes that follow from them, can depend on the supercell's size. In r²SCAN a larger supercell changed 5 of 14 tested states' relaxation volumes in this host by 12 to 26%.", "A charged state's volume from the pressure series' energies is rough in this host. A level that involves a strongly relaxed state can depend on the cell. ", "By the search it can also take the charge +2 and +3, at which it wasn't strained.", "All the methods share a supercell and k-point that needn't have the host's symmetry. Where an unpaired electron has nearly equal orbitals to choose from, that can pick one or turn the dipole."], "host_crystal": {"space_group": "P3_221", "a_b_c_Å": {"HSE06": [4.982, 4.982, 5.467], "DD-r²SCAN": [4.904, 4.904, 5.392], "r²SCAN": [4.919, 4.919, 5.416]}, "volume_per_atom_Å3": {"HSE06": 13.06, "DD-r²SCAN": 12.48, "r²SCAN": 12.61}, "bulk_modulus_GPa": {"HSE06": 32, "DD-r²SCAN": 36, "r²SCAN": 38}, "elastic_constants_in_HSE06_GPa": {"C11": 87, "C12": -3, "C13": 7, "C14": 20, "C24": -20, "C33": 94, "C44": 55, "C56": 20, "C66": 45}, "band_gap_eV": {"HSE06": 7.7, "DD-r²SCAN": 10.63, "r²SCAN": 6.61}, "gap_under_pressure_meV_per_GPa": {"HSE06": 105.0, "DD-r²SCAN": 129.0, "r²SCAN": 93.1, "G₀W₀": 77.2}, "dipole_to_add_per_unit_charge_for_the_conduction_band_in_HSE06_eV": [3.5, 3.5, 3.0, 0.0, 0.0, 0.0]}, "states": [{"charge": 0, "net_spin_μB": 0, "structure_in_HSE06": {"point_group_within_0.1_Å": "1", "in_words": "One S lies between the sites, with 1 O at 1.72 Å and 1 Si at 2.18 Å. One Mg lies between the sites, with 2 O at 1.84 to 1.85 Å, 1 O at 2.10 Å and 1 O at 2.27 Å. One O lies between the sites, with 1 Si at 1.68 Å, 1 S at 1.72 Å and 1 Mg at 2.10 Å. A site of O, which in the perfect crystal has 2 neighbours at a mean 1.61 Å, is empty, with 1 Si at 1.53 Å from its middle. A site of O, which in the perfect crystal has 2 neighbours at a mean 1.61 Å, is empty, with 1 Si at 1.56 Å from its middle. A site of Si, which in the perfect crystal has 4 neighbours at a mean 1.61 Å, is empty, with 1 O at 1.90 Å and 1 O at 2.06 Å from its middle. The host's other largest moves are O by 0.65 Å, O by 0.61 Å, O by 0.49 Å and O by 0.48 Å.", "nearest_atoms_Å": ["O -0.10 0.58 -0.52", "S -0.43 -1.11 -0.60", "Mg 0.34 0.96 1.50", "Si -1.13 1.66 -1.31", "Si 1.24 -2.36 -1.22", "O -0.86 -0.26 2.20", "O 2.04 0.27 1.33", "O -1.76 2.62 -0.18", "O -0.49 2.47 2.98", "O -2.82 5.10 -0.40"]}, "Bader_charges_and_volumes_in_HSE06": "S -0.12 e and 24.6 Å³; Mg +1.76 e and 5.4 Å³; O -1.42 e and 15.0 Å³; the perfect host's O -1.68 e and 18.2 Å³; the perfect host's Si +3.35 e and 2.7 Å³", "elastic_dipole_eV": {"HSE06": [8.3, -8.7, 6.0, 2.1, 4.2, 4.1], "DD-r²SCAN": [8.3, -6.6, 6.7, 3.1, 5.1, 3.2], "r²SCAN": [8.0, -4.8, 6.9, 2.9, 5.0, 2.4]}, "relaxation_volume_Å3": {"HSE06": 7.8, "DD-r²SCAN": 11.1, "r²SCAN": 12.7}, "slopes_of_the_formation_energy": {"meV_per_%_of_biaxial_strain": {"(0 0 1)": {"HSE06": 13, "DD-r²SCAN": -6, "r²SCAN": -15}}, "meV_per_%_of_strain_under_uniaxial_stress": {"[1 0 0]": {"HSE06": -74, "DD-r²SCAN": -75, "r²SCAN": -71}, "[1 1 0]": {"HSE06": 23, "DD-r²SCAN": 20, "r²SCAN": 17}, "[0 1 0]": {"HSE06": 70, "DD-r²SCAN": 47, "r²SCAN": 34}}}}, {"charge": -1, "net_spin_μB": 1, "structure_in_HSE06": {"point_group_within_0.04_Å": "1", "in_words": "One S has 1 Si at 2.09 Å and 1 Mg at 2.54 Å, and lies 0.56 Å from a site of O, which in the perfect crystal has 2 neighbours at a mean 1.61 Å. One Mg lies between the sites, with 3 O at 1.84 to 1.89 Å and 1 S at 2.54 Å. A site of Si, which in the perfect crystal has 4 neighbours at a mean 1.61 Å, is empty, with 1 S at 1.73 Å, 1 O at 1.76 Å and 2 O at 2.15 to 2.18 Å from its middle. The host's other largest moves are O by 0.61 Å, O by 0.60 Å, O by 0.46 Å and O by 0.44 Å. The largest moments, in μB, are 0.76 on S.", "nearest_atoms_Å": ["S 1.07 -0.17 0.96", "Mg -0.87 0.27 -0.61", "O 0.67 0.70 -1.62", "O -1.61 1.50 0.53", "O -1.63 -1.38 -0.92", "Si 1.35 -2.14 1.61", "O 2.80 -2.19 2.29", "O -2.21 2.16 3.01"]}, "Bader_charges_and_volumes_in_HSE06": "S -0.78 e and 29.9 Å³; Mg +1.75 e and 5.1 Å³", "elastic_dipole_eV": {"HSE06": [1.1, 11.6, 3.0, 2.0, 0.1, -0.9], "DD-r²SCAN": [1.5, 13.2, 3.6, 2.0, 0.3, -1.0], "r²SCAN": [2.2, 12.4, 3.0, 2.8, 0.3, -0.6]}, "relaxation_volume_Å3": {"HSE06": 27.0, "DD-r²SCAN": 28.0, "r²SCAN": 25.7}, "relaxation_volume_with_the_Fermi_level_at_the_conduction_band_Å3": {"HSE06": 10.2, "DD-r²SCAN": 7.3, "r²SCAN": 10.8}, "slopes_of_the_formation_energy": {"meV_per_%_of_biaxial_strain": {"(0 0 1)": {"HSE06": -123, "DD-r²SCAN": -141, "r²SCAN": -139}}, "meV_per_%_of_strain_under_uniaxial_stress": {"[1 0 0]": {"HSE06": 3, "DD-r²SCAN": 15, "r²SCAN": 11}, "[1 1 0]": {"HSE06": -82, "DD-r²SCAN": -87, "r²SCAN": -85}, "[0 1 0]": {"HSE06": -98, "DD-r²SCAN": -108, "r²SCAN": -100}}}}, {"charge": -2, "net_spin_μB": 0, "structure_in_HSE06": {"point_group_within_0.1_Å": "1", "in_words": "One Mg has 3 O at 1.87 to 1.89 Å and 1 S at 2.39 Å, and lies 0.39 Å from a site of Si, which in the perfect crystal has 4 neighbours at a mean 1.61 Å. One S has 1 Si at 2.00 Å and 1 Mg at 2.39 Å, and lies 0.70 Å from a site of O, which in the perfect crystal has 2 neighbours at a mean 1.61 Å. The host's other largest moves are O by 0.67 Å, O by 0.55 Å, O by 0.54 Å and O by 0.53 Å.", "nearest_atoms_Å": ["Mg 0.54 0.69 -0.84", "S -0.60 -0.64 0.78", "O 2.23 0.87 -0.07", "O -0.35 2.28 -1.24", "O 0.54 -0.55 -2.28", "Si -2.34 0.21 1.25", "O -3.31 -0.91 1.94"]}, "Bader_charges_and_volumes_in_HSE06": "Mg +1.74 e and 5.1 Å³; S -1.48 e and 33.0 Å³", "elastic_dipole_eV": {"HSE06": [12.5, 4.2, 5.3, 1.6, -1.2, -3.7], "DD-r²SCAN": [13.8, 5.1, 6.1, 1.1, -1.3, -4.0], "r²SCAN": [13.5, 5.4, 6.3, 0.6, -1.1, -3.9]}, "relaxation_volume_Å3": {"HSE06": 37.3, "DD-r²SCAN": 37.8, "r²SCAN": 36.2}, "relaxation_volume_with_the_Fermi_level_at_the_conduction_band_Å3": {"HSE06": 3.7, "DD-r²SCAN": -3.5, "r²SCAN": 6.3}, "slopes_of_the_formation_energy": {"meV_per_%_of_biaxial_strain": {"(0 0 1)": {"HSE06": -158, "DD-r²SCAN": -179, "r²SCAN": -175}}, "meV_per_%_of_strain_under_uniaxial_stress": {"[1 0 0]": {"HSE06": -113, "DD-r²SCAN": -122, "r²SCAN": -118}, "[1 1 0]": {"HSE06": -27, "DD-r²SCAN": -19, "r²SCAN": -15}, "[0 1 0]": {"HSE06": -87, "DD-r²SCAN": -89, "r²SCAN": -86}}}}], "levels": [{"transition": "(0/-1)", "above_the_valence_band_eV": {"HSE06": 3.92, "DD-r²SCAN": 5.6, "r²SCAN": 2.95}, "growth_of_its_distance_from_the_valence_band_meV_per_GPa": {"HSE06": 120, "DD-r²SCAN": 106, "r²SCAN": 82}, "growth_of_its_distance_from_the_conduction_band_meV_per_GPa": {"HSE06": -15, "DD-r²SCAN": 23, "r²SCAN": 12}}, {"transition": "(-1/-2)", "above_the_valence_band_eV": {"HSE06": 4.33, "DD-r²SCAN": 6.17, "r²SCAN": 3.6}, "growth_of_its_distance_from_the_valence_band_meV_per_GPa": {"HSE06": 64, "DD-r²SCAN": 61, "r²SCAN": 65}, "growth_of_its_distance_from_the_conduction_band_meV_per_GPa": {"HSE06": 41, "DD-r²SCAN": 68, "r²SCAN": 28}}], "agreement_of_the_methods": "Each of the defect's volumes and slopes has 3 methods. Of the 21 that aren't close to zero, they differ on the sign of 3 (the biaxial slope for the charge 0 on (0 0 1), the volume of the charge -2 at the conduction band and the shift of (0/-1) from the conduction band), and their range is a median 25% of the largest size. They agree on the order of the charges' volumes.", "series_in_HSE06": {"hydrostatic_pressure": {"volume_change_%": [-1.5, 0.0, 1.5], "pressure_GPa": [0.52, 0.0, -0.45], "band_gap_eV": [7.754, 7.702, 7.649], "charge_0": {"change_in_formation_energy_meV": [27, 0, -18], "mean_distance_from_S_to_its_1_nearest_O_Å": [1.719, 1.723, 1.727], "mean_distance_from_Mg_to_its_2_nearest_O_Å": [1.847, 1.847, 1.847]}, "charge_-1": {"change_in_formation_energy_meV": [82, 0, -81], "mean_distance_from_S_to_its_1_nearest_Si_Å": [2.09, 2.094, 2.099], "mean_distance_from_Mg_to_its_3_nearest_O_Å": [1.855, 1.856, 1.856]}, "charge_-2": {"change_in_formation_energy_meV": [112, 0, -112], "mean_distance_from_Mg_to_its_3_nearest_O_Å": [1.874, 1.876, 1.877], "mean_distance_from_S_to_its_1_nearest_Si_Å": [1.998, 2.0, 2.001]}, "(0/-1)_above_the_valence_band_eV": [3.978, 3.922, 3.859], "(-1/-2)_above_the_valence_band_eV": [4.356, 4.325, 4.294]}, "biaxial_strain_on_(0 0 1)": {"strain_%": [-2.0, -1.0, 0.0, 1.0, 2.0], "stress_GPa": [-1.82, -0.88, 0.0, 0.78, 1.53], "volume_change_per_unit_strain": 1.85, "band_gap_eV": [7.834, 7.768, 7.702, 7.633, 7.55], "rise_of_the_valence_top_beyond_its_mean_slope_meV": [-1, -1, 0, 4, 21], "charge_0": {"change_in_formation_energy_meV": [-1, -7, 0, 22, 65], "mean_distance_from_S_to_its_1_nearest_O_Å": [1.712, 1.717, 1.723, 1.729, 1.735], "mean_distance_from_Mg_to_its_2_nearest_O_Å": [1.845, 1.846, 1.847, 1.847, 1.846]}, "charge_-1": {"change_in_formation_energy_meV": [260, 127, 0, -122, -248], "mean_distance_from_S_to_its_1_nearest_Si_Å": [2.084, 2.089, 2.094, 2.101, 2.107], "mean_distance_from_Mg_to_its_3_nearest_O_Å": [1.853, 1.854, 1.856, 1.857, 1.858]}, "charge_-2": {"change_in_formation_energy_meV": [320, 158, 0, -160, -336], "mean_distance_from_Mg_to_its_3_nearest_O_Å": [1.87, 1.873, 1.876, 1.879, 1.882], "mean_distance_from_S_to_its_1_nearest_Si_Å": [1.995, 1.998, 2.0, 2.002, 2.003]}, "(0/-1)_above_the_valence_band_eV": [4.184, 4.056, 3.922, 3.778, 3.609], "(-1/-2)_above_the_valence_band_eV": [4.385, 4.357, 4.325, 4.288, 4.238]}, "uniaxial_stress_along_[1 0 0]_unless_another_is_named": {"strain_%": [-1.0, 0.0, 1.0], "stress_GPa": [-0.8, 0.0, 0.8], "volume_change_per_unit_strain": 0.89, "band_gap_eV": [7.733, 7.702, 7.657], "rise_of_the_valence_top_beyond_its_mean_slope_meV": [0, 0, 13], "charge_0": {"direction": ["[0 1 0]", null, "[1 0 0]"], "change_in_formation_energy_meV": [-60, 0, -79], "mean_distance_from_S_to_its_1_nearest_O_Å": [1.717, 1.723, 1.724], "mean_distance_from_Mg_to_its_2_nearest_O_Å": [1.845, 1.847, 1.846]}, "charge_-1": {"direction": ["[1 0 0]", null, "[0 1 0]"], "change_in_formation_energy_meV": [-2, 0, -111], "mean_distance_from_S_to_its_1_nearest_Si_Å": [2.092, 2.094, 2.098], "mean_distance_from_Mg_to_its_3_nearest_O_Å": [1.857, 1.856, 1.857]}, "charge_-2": {"direction": ["[1 1 0]", null, "[1 0 0]"], "change_in_formation_energy_meV": [28, 0, -140], "mean_distance_from_Mg_to_its_3_nearest_O_Å": [1.876, 1.876, 1.878], "mean_distance_from_S_to_its_1_nearest_Si_Å": [1.998, 2.0, 2.001]}, "(0/-1)_above_the_valence_band_eV": [3.981, 3.922, 3.89], "(-1/-2)_above_the_valence_band_eV": [4.356, 4.325, 4.297]}}, "run_times": ["HSE06 relaxation and search for lower states of the perfect supercell, in the DFT code (144 atoms): 24 s on one H200.", "HSE06 relaxation and search for lower states, in the DFT code, 3 runs (144 atoms): 26 to 35 s each on one H100.", "HSE06 relaxations and searches for lower states under strain of the perfect supercell, in the DFT code, 2 runs (144 atoms): 36 to 37 s each on one H100.", "HSE06 relaxations and searches for lower states under strain of the perfect supercell, in the DFT code, 3 runs (144 atoms): 38 to 68 s each on one H200.", "HSE06 relaxations and searches for lower states under strain, in the DFT code, 3 runs (144 atoms): 152 to 184 s each on one H100.", "DD-r²SCAN relaxation and search for lower states of the perfect supercell, in the DFT code (144 atoms): 47 s on one H200.", "DD-r²SCAN relaxation and search for lower states, in the DFT code, 3 runs (144 atoms): 41 to 58 s each on one H100.", "r²SCAN relaxation and search for lower states of the perfect supercell, in the DFT code (144 atoms): 97 s on 8 vCPUs (AMD EPYC).", "r²SCAN relaxation and search for lower states, in the DFT code, 3 runs (144 atoms): 137 to 238 s each on 8 vCPUs (AMD EPYC 9755)."]}